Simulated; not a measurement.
{"series": "Core-level shifts of the host's atoms around a guest on a site of Zn next to Li on a site of Zn in wurtzite ZnO", "what_changes": "the guest and the charge, and with them at times the shape or the kind of site", "about": "These values are gathered from the members' own records, and the series may have further members that aren't given here. A pair of members is compared in the methods that have both. The methods disagree on it if two put it in opposite orders, each by more than any stated margin, and it's otherwise too close to tell if one is within that margin. Signs are counted likewise. A percentage is null where the mean size is within the margin. Agreement between methods doesn't show that they're right.", "quantities": [{"quantity": "the O 1s shift of any O that is bonded to H, or else of the defect's own O, or else of the one whose bonds it changes most, or if our count of bonds finds none, of the one within 5.5 Å that has the largest initial-state shift, against its own site in the perfect crystal (or, if it's on none, the mean of the sites), in eV", "methods_and_checks": ["Each is a ΔSCF shift in VASP, with a whole core hole, on r²SCAN's structure in a cell of 140 sites, and is positive for a higher binding energy. A small v is a vacancy. This method missed its lab check: r²SCAN's shifts of hosts' atoms were a mean 56% off those measured for the same bonds at surfaces, at interfaces and in films, mostly too large at charged defects and too small at neutral ones, and its shifts of guests were 89% off. That of Si–H in silicon had the wrong sign, and no metal's line was checked."], "members": [{"member": "Al_Zn–Li_Zn(0)", "note": "The O is on or near a site of its own, 1.8 Å from the nearest part of the defect, and has 1 Al at 1.76 Å, 2 Zn at 1.99 Å and 1 Li at 2.10 Å.", "r²SCAN": 0.16, "HSE06": 0.17, "PBEsol": 0.09}, {"member": "Ga_Zn–Li_Zn(0)", "note": "The O is on or near a site of its own, 1.8 Å from the nearest part of the defect, and has 1 Ga at 1.84 Å, 2 Zn at 1.98 Å and 1 Li at 2.06 Å. Another O's initial-state shift in r²SCAN is the other way, -0.75 eV against this one's +0.02.", "r²SCAN": 0.19, "HSE06": 0.21, "PBEsol": 0.15}, {"member": "In_Zn–Li_Zn(0)", "note": "The O is on or near a site of its own, 2.0 Å from the nearest part of the defect, and has 2 Zn at 1.96 Å, 1 Li at 2.00 Å and 1 In at 2.02 Å. Another O's initial-state shift in r²SCAN is the other way, +0.45 eV against this one's -0.11.", "r²SCAN": -0.1, "HSE06": -0.05, "PBEsol": -0.13}], "agreement": {"margin": 0.1, "all methods": {"on_each_member's_sign": {"agree": 1, "disagree": 0, "too_close_to_tell": 2}, "on_each_pair's_order": {"agree": 2, "disagree": 0, "too_close_to_tell": 1}}, "HSE06 against r²SCAN": {"on_each_member's_sign": {"agree": 2, "disagree": 0, "too_close_to_tell": 1}, "on_each_pair's_order": {"agree": 2, "disagree": 0, "too_close_to_tell": 1}, "mean_difference": 0.0267, "mean_absolute_difference_as_percent_of_the_mean_size": 17.8, "mean_absolute_difference_in_changes_between_members_as_percent_of_their_mean_size": 13.8}, "PBEsol against r²SCAN": {"on_each_member's_sign": {"agree": 1, "disagree": 0, "too_close_to_tell": 2}, "on_each_pair's_order": {"agree": 2, "disagree": 0, "too_close_to_tell": 1}, "mean_difference": -0.0467, "mean_absolute_difference_as_percent_of_the_mean_size": 31.1, "mean_absolute_difference_in_changes_between_members_as_percent_of_their_mean_size": 13.8}}}]}